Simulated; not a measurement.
{"material": "R-3m Bi₂Te₃(0001) on R-3 NiTiO₃(0001)", "family": "junctions of semiconductors and insulators", "design": {"substrate": "NiTiO3", "film": "Bi2Te3", "fit": 1}, "method": "One abrupt interface between two stoichiometric slabs in vacuum, at 0 K, with the film strained to the substrate. Indices are on the axes of each space group's standard setting. Each crystal was relaxed beforehand in r²SCAN+rVV10 in VASP. The learned potential PET-MAD ranked its faces and endings, and with D3 chose the arrangement, and but for magnetic metals and some other magnets set the film's thinning and inner displacements and each slab's far face, which DFT holds as they are. r²SCAN+rVV10 in our DFT code (PAW, 480 eV, dipole correction) relaxed up to 6 Å on each side of the interface, and the same atoms of each slab alone, for up to three pairs of endings. The values are those of the pair with the highest work of separation less the cost of its two cuts, which is the potential's less what the bare slabs gain in DFT. Band edges are those of the unstrained bulk crystals in HSE06, plus any spin–orbit shift, lined up by the atoms' potentials in each slab's middle, and followed to the interface along any field there. The spin–orbit shifts of Bi₂Te₃ are HSE06's own, on that build. They're how far the whole zone's edges move, against the mean potential, when the coupling is turned on.", "check_against_measurements": {"summary": "The valence offsets were compared with published measurements on 103 pairs, whatever face was measured, and the conduction offsets on 40, many of them derived from measured gaps. They were 0.91 and 0.93 eV off (root mean square). Half of the valence offsets were within 0.38 eV, but 19 missed by over 1 eV, and the worst by 3.9 eV. Sorted afterwards, those with a face that is said to be made neutral by a partly filled plane, or with a warning of a field, did no better than predicting no change, and those with a gap of over 6 eV were about 1.2 eV off. The work and the dipole are unchecked. About a fifth of the library was added after this comparison: most of its magnets, ordered alloys and semimetals, every crystal of over 24 atoms, and those with Pr, Nd or a noble gas.", "properties": {"valence offset": {"bar": "missed, with a mean error in a change of 0.92 eV, against a bar of 0.35 and 1.76 for predicting no change", "least_change_taken_as_resolved": "0.95 eV"}, "conduction offset": {"bar": "missed, with a mean error in a change of 0.70 eV, against a bar of 0.35 and 1.42 for predicting no change", "least_change_taken_as_resolved": "0.95 eV"}}}, "known_limit": "Our DFT code often warns that a k-mesh, which is shifted off Γ, lacks the crystal's symmetry. For 107 bulk crystals with that warning, the HSE06 gaps were within 0.1 eV of VASP's. Its effect on the slabs is untested.", "warnings": ["HSE06 can miss a magnet's gap by over 1 eV. It makes those of iron(III)'s and chromium(III)'s oxides too wide, and those of manganese(II)'s compounds too narrow.", "Nothing tests how far the two crystals would react in time, or whether this interface could be grown. Other faces, endings or oxygen contents can give very different values."], "caution": "Some of these results are doubtful; see the notes after them.", "substrate": {"formula": "NiTiO3", "space_group": "R-3", "lattice_lengths_A": [5.018, 5.018, 13.658], "face": "(0001)", "cells_in_the_ending": 1, "outer_planes_before_relaxing": "Ni, O₃ at 0.9 Å, Ti at 1.7 Å, Ti at 2.4 Å", "on_the_relaxed_bare_face": "each element's outermost atom lies at a depth of 0.0 Å for Ni, 0.5 Å for O and 1.3 Å for Ti", "hse06_gap_eV": 4.16, "r2scan_rvv10_gap_without_spin_orbit_coupling_eV": 2.34, "spin_orbit_coupling_included": false, "bare_ionisation_energy_eV": 6.53, "bare_electron_affinity_eV": 2.37}, "film": {"formula": "Bi2Te3", "space_group": "R-3m", "lattice_lengths_A": [4.393, 4.393, 31.582], "face": "(0001)", "cells_in_the_ending": 1, "outer_planes_before_relaxing": "Te, Bi at 1.7 Å", "on_the_relaxed_bare_face": "each element's outermost atom lies at a depth of 0.0 Å for Te and 1.7 Å for Bi", "note": "The lattice lengths are the unstrained crystal's, and the bare levels the strained film's.", "hse06_gap_eV": 0.08, "r2scan_rvv10_gap_without_spin_orbit_coupling_eV": 0.72, "spin_orbit_coupling_included": true, "bare_ionisation_energy_eV": 5.25, "bare_electron_affinity_eV": 5.17}, "fit": "4 cells of Bi₂Te₃(0001) on 3 of NiTiO₃(0001), with [2-1-10] along [10-10], in 65.4 Å² and 180 atoms; the film is strained by −1.1% and −1.1% in the plane and +1.3% along its normal", "values": {"valence_offset_eV": 0.88, "conduction_offset_eV": -3.2, "work_of_separation_J_per_m2": 0.45, "shortest_distance_across_A": 2.98, "interface_dipole_eV": -0.4, "alignment": "straddling (type I), with the lower conduction edge in Bi₂Te₃ and the higher valence edge in Bi₂Te₃"}, "standard_errors": {}, "definitions": {"valence_offset_eV": "The film's valence edge less the substrate's.", "conduction_offset_eV": "The film's conduction edge less the substrate's.", "work_of_separation_J_per_m2": "The energy to part the interface into two relaxed slabs, with the film still strained.", "shortest_distance_across_A": "The shortest distance between an atom of the substrate and one of the film.", "interface_dipole_eV": "How far joining raises the film's levels against the substrate's, from where a common vacuum level puts them."}, "search": ["the learned potential PET-MAD, with D3's dispersion, relaxed 32 placings, and has a work of separation of 0.47 J/m² for this one", "NiTiO₃ ends, before relaxing and in one cell of its face, in Ni, O₃ at 0.9 Å, Ti at 1.7 Å, Ti at 2.4 Å", "Bi₂Te₃ ends, before relaxing and in one cell of its face, in Te, Bi at 1.7 Å", "the potential has no spin, and was given Mg in place of Ni"], "other_endings": [], "bonding": "shortest distance across 2.98 Å (Te–Ni, the film's atom first); contacts within 1.17 times their covalent radii and 0.7 Å of both atoms' shortest: Te–Ni 4.6 per nm² at 2.98–3.00 Å", "magnetism": ["bulk NiTiO₃ is antiferromagnetic, with 1.6 µB on Ni, which came lowest from 8 collinear starts in VASP's r²SCAN before it was relaxed, by 3 meV for each magnetic atom; longer and non-collinear orders weren't tried, and the real crystal's may differ", "in our DFT code's spheres, which differ from VASP's, its magnetic atoms nearest the interface have 1.5 µB on Ni, against 1.5 µB on Ni at the bare face; inside the slab they have 1.6 µB on Ni", "NiTiO₃'s cells are counted as magnetic ones, and its slab's moments needn't cancel", "with spins started as in the bulk, the joined cell has 0.0 µB, and its parts 0.0"], "moments_of_the_structures_atoms_bohr_magnetons": [1.55, 0.08, 0.08, 0.08, 0.01, -0.04, -0.07, -0.07, -0.07, -1.62, -1.63, -0.07, -0.07, -0.07, -0.04, 0.05, 0.07, 0.07, 0.07, 1.62, 1.62, 0.07, 0.07, 0.07, 0.05, -0.04, -0.07, -0.07, -0.07, -1.62, -1.62, -0.07, -0.07, -0.07, -0.04, 0.01, 0.08, 0.08, 0.08, 1.51, 1.55, 0.08, 0.08, 0.08, 0.01, -0.04, -0.07, -0.07, -0.07, -1.62, -1.63, -0.07, -0.07, -0.07, -0.04, 0.05, 0.07, 0.07, 0.07, 1.62, 1.62, 0.07, 0.07, 0.07, 0.05, -0.04, -0.07, -0.07, -0.07, -1.62, -1.62, -0.07, -0.07, -0.07, -0.04, 0.01, 0.08, 0.08, 0.08, 1.51, 1.55, 0.08, 0.08, 0.08, 0.01, -0.04, -0.07, -0.07, -0.07, -1.62, -1.63, -0.07, -0.07, -0.07, -0.04, 0.05, 0.07, 0.07, 0.07, 1.62, 1.62, 0.07, 0.07, 0.07, 0.05, -0.04, -0.07, -0.07, -0.07, -1.62, -1.62, -0.07, -0.07, -0.07, -0.04, 0.01, 0.08, 0.08, 0.08, 1.51, -0.0, -0.0, -0.0, -0.0, 0.0, -0.0, -0.0, -0.0, -0.0, 0.0, -0.0, -0.0, 0.0, -0.0, 0.0, -0.0, -0.0, -0.0, -0.0, 0.0, -0.0, -0.0, -0.0, -0.0, 0.0, -0.0, -0.0, 0.0, -0.0, 0.0, -0.0, -0.0, -0.0, -0.0, 0.0, -0.0, -0.0, 0.0, -0.0, 0.0, -0.0, -0.0, 0.0, -0.0, 0.0, -0.0, -0.0, -0.0, -0.0, 0.0, -0.0, -0.0, -0.0, -0.0, 0.0, -0.0, -0.0, 0.0, -0.0, 0.0], "structure": {"cell_A": [[7.528, 4.346, 0.0], [-7.528, 4.346, 0.0], [0.0, 0.0, 64.0]], "symbols": "Ni O O O Ti Ti O O O Ni Ni O O O Ti Ti O O O Ni Ni O O O Ti Ti O O O Ni Ni O O O Ti Ti O O O Ni Ni O O O Ti Ti O O O Ni Ni O O O Ti Ti O O O Ni Ni O O O Ti Ti O O O Ni Ni O O O Ti Ti O O O Ni Ni O O O Ti Ti O O O Ni Ni O O O Ti Ti O O O Ni Ni O O O Ti Ti O O O Ni Ni O O O Ti Ti O O O Ni Te Bi Te Bi Te Te Bi Te Bi Te Te Bi Te Bi Te Te Bi Te Bi Te Te Bi Te Bi Te Te Bi Te Bi Te Te Bi Te Bi Te Te Bi Te Bi Te Te Bi Te Bi Te Te Bi Te Bi Te Te Bi Te Bi Te Te Bi Te Bi Te", "substrate_atoms": 120, "positions_from_the_learned_potential_A": [[-0.0, 5.8, 7.71], [-3.39, 3.08, 8.07], [1.85, 5.75, 8.07], [-5.99, 4.21, 8.07], [2.51, 7.24, 8.9], [2.51, 4.35, 9.4], [-4.18, 4.21, 10.28], [3.23, 5.86, 10.27], [0.95, 7.32, 10.28], [-0.0, 5.8, 11.24], [-5.02, 2.9, 11.76], [-0.82, 4.49, 12.7], [-0.72, 7.16, 12.7], [1.54, 5.74, 12.7], [0.0, 8.69, 13.5], [-0.0, 5.79, 14.11], [-1.69, 5.65, 14.91], [0.72, 7.33, 14.91], [0.97, 4.4, 14.91], [2.51, 7.24, 15.86], [2.51, 4.35, 16.31], [1.69, 5.94, 17.26], [-5.74, 4.26, 17.26], [-3.48, 2.84, 17.26], [0.0, 5.79, 18.05], [2.51, 7.24, 18.67], [0.82, 7.1, 19.46], [0.72, 4.43, 19.46], [-1.54, 5.85, 19.46], [0.0, 0.0, 20.41], [-0.0, 5.8, 20.96], [-3.36, 3.05, 21.86], [1.81, 5.73, 21.86], [-5.98, 4.26, 21.86], [2.51, 7.24, 22.74], [2.5, 4.35, 23.25], [-4.15, 4.18, 24.05], [3.19, 5.85, 24.05], [0.96, 7.35, 24.05], [-0.01, 5.82, 24.63], [2.51, 1.45, 7.71], [-0.88, 7.43, 8.07], [-3.17, 5.75, 8.07], [4.05, 4.21, 8.07], [5.02, 2.9, 8.9], [-2.51, 4.35, 9.4], [5.86, 4.21, 10.28], [-1.79, 5.86, 10.27], [3.46, 2.97, 10.28], [2.51, 1.45, 11.24], [5.02, 2.9, 11.76], [-5.84, 4.49, 12.7], [1.79, 2.81, 12.7], [-3.48, 5.74, 12.7], [2.51, 4.35, 13.5], [2.51, 1.45, 14.11], [0.82, 1.31, 14.91], [3.23, 2.98, 14.91], [-4.05, 4.4, 14.91], [-2.51, 7.24, 15.86], [-2.51, 4.35, 16.31], [-3.33, 5.94, 17.26], [4.3, 4.26, 17.26], [-0.97, 7.19, 17.26], [-5.02, 5.79, 18.05], [5.02, 2.9, 18.67], [3.33, 2.76, 19.46], [-4.3, 4.43, 19.46], [0.97, 1.51, 19.46], [2.51, 4.35, 20.41], [2.51, 1.45, 20.96], [-0.86, 7.39, 21.88], [-3.2, 5.74, 21.88], [4.06, 4.25, 21.88], [-2.51, 7.24, 22.78], [-2.51, 4.34, 23.26], [5.91, 4.18, 24.1], [-1.85, 5.83, 24.1], [3.46, 3.03, 24.11], [-4.99, 5.8, 24.63], [5.02, 5.8, 7.71], [1.62, 3.08, 8.07], [-0.66, 1.4, 8.07], [-0.97, 4.21, 8.07], [-0.0, 2.9, 8.9], [-0.0, 8.69, 9.4], [0.84, 4.21, 10.28], [0.72, 1.51, 10.27], [-1.56, 2.97, 10.28], [-2.51, 1.45, 11.24], [-0.0, 2.9, 11.76], [4.2, 4.49, 12.7], [-3.23, 2.81, 12.7], [-0.97, 1.39, 12.7], [-2.51, 4.35, 13.5], [-2.51, 1.45, 14.11], [3.33, 5.65, 14.91], [-1.79, 2.98, 14.91], [5.99, 4.4, 14.91], [0.0, 2.9, 15.86], [7.53, 4.35, 16.31], [-0.82, 1.59, 17.26], [-0.72, 4.26, 17.26], [1.54, 2.84, 17.26], [-2.51, 1.45, 18.05], [-0.0, 2.9, 18.67], [-1.69, 2.76, 19.46], [5.74, 4.43, 19.46], [3.48, 5.85, 19.46], [-2.51, 4.35, 20.41], [5.02, 5.79, 20.96], [1.65, 3.04, 21.89], [-0.7, 1.39, 21.89], [-0.95, 4.26, 21.89], [-0.0, 2.9, 22.79], [0.01, 0.01, 23.25], [0.87, 4.2, 24.1], [0.7, 1.49, 24.1], [-1.56, 2.99, 24.1], [5.01, 5.77, 24.63], [-1.23, 0.72, 56.29], [-6.25, 5.06, 54.56], [0.02, 2.89, 52.47], [-1.23, 0.71, 50.41], [-6.25, 5.06, 48.67], [0.02, 2.88, 45.62], [2.53, 2.88, 43.88], [-6.25, 5.06, 41.81], [0.03, 2.89, 39.75], [2.53, 2.88, 38.01], [-6.25, 5.06, 34.96], [0.02, 2.88, 33.21], [-1.25, 0.73, 31.13], [1.3, 0.76, 29.08], [0.02, 2.89, 27.29], [-1.23, 5.06, 56.29], [1.28, 5.06, 54.56], [0.02, 7.23, 52.47], [-1.23, 5.06, 50.41], [1.28, 5.06, 48.67], [0.02, 7.23, 45.62], [2.53, 7.23, 43.88], [1.28, 5.06, 41.81], [0.03, 7.23, 39.75], [-5.0, 2.88, 38.01], [1.28, 5.06, 34.96], [0.02, 7.23, 33.21], [-1.21, 5.06, 31.13], [1.22, 5.05, 29.08], [-0.0, 7.21, 27.37], [2.53, 2.89, 56.29], [-2.49, 7.23, 54.56], [3.79, 5.06, 52.47], [2.53, 2.89, 50.41], [-2.49, 7.23, 48.67], [3.79, 5.06, 45.62], [6.3, 5.06, 43.88], [-2.49, 7.23, 41.81], [3.79, 5.06, 39.75], [-1.23, 0.71, 38.01], [-2.49, 7.23, 34.96], [3.79, 5.06, 33.21], [2.52, 2.86, 31.13], [-2.49, 7.23, 29.07], [3.82, 5.05, 27.36], [-5.0, 2.89, 56.29], [-2.49, 2.89, 54.56], [-3.74, 5.06, 52.47], [-4.99, 2.89, 50.41], [-2.49, 2.88, 48.67], [-3.74, 5.06, 45.62], [-1.23, 5.06, 43.88], [-2.49, 2.88, 41.81], [-3.74, 5.06, 39.75], [-1.23, 5.06, 38.01], [-2.49, 2.88, 34.96], [-3.74, 5.06, 33.21], [2.53, 7.23, 31.12], [-2.45, 2.84, 29.08], [-3.75, 5.09, 27.36]], "relaxed_positions_A": [[-0.0, 5.8, 7.71], [-3.39, 3.08, 8.07], [1.85, 5.75, 8.07], [-5.99, 4.21, 8.07], [2.51, 7.24, 8.9], [2.51, 4.35, 9.4], [-4.18, 4.21, 10.28], [3.23, 5.86, 10.27], [0.95, 7.32, 10.28], [-0.0, 5.8, 11.24], [-5.02, 2.9, 11.76], [-0.82, 4.49, 12.7], [-0.72, 7.16, 12.7], [1.54, 5.74, 12.7], [0.0, 8.69, 13.5], [0.0, 5.79, 14.11], [-1.69, 5.65, 14.91], [0.72, 7.33, 14.91], [0.97, 4.4, 14.91], [2.51, 7.24, 15.86], [2.51, 4.35, 16.31], [1.69, 5.94, 17.26], [-5.74, 4.26, 17.26], [-3.48, 2.84, 17.26], [0.0, 5.79, 18.05], [2.51, 7.24, 18.67], [0.82, 7.1, 19.46], [0.72, 4.43, 19.46], [-1.54, 5.85, 19.46], [-0.0, 0.0, 20.42], [-0.0, 5.8, 20.87], [-3.34, 3.03, 21.82], [1.79, 5.72, 21.82], [-5.97, 4.28, 21.82], [2.51, 7.24, 22.68], [2.51, 4.35, 23.21], [-4.18, 4.22, 24.0], [3.24, 5.85, 24.0], [0.94, 7.31, 24.0], [-0.0, 5.81, 24.6], [2.51, 1.45, 7.71], [-0.88, 7.43, 8.07], [-3.17, 5.75, 8.07], [4.05, 4.21, 8.07], [5.02, 2.9, 8.9], [-2.51, 4.35, 9.4], [5.86, 4.21, 10.28], [-1.79, 5.86, 10.27], [3.46, 2.97, 10.28], [2.51, 1.45, 11.24], [5.02, 2.9, 11.76], [-5.84, 4.49, 12.7], [1.79, 2.81, 12.7], [-3.48, 5.74, 12.7], [2.51, 4.35, 13.5], [2.51, 1.45, 14.11], [0.82, 1.31, 14.91], [3.23, 2.98, 14.91], [-4.05, 4.4, 14.91], [-2.51, 7.24, 15.86], [-2.51, 4.35, 16.31], [-3.33, 5.94, 17.26], [4.3, 4.26, 17.26], [-0.97, 7.19, 17.26], [-5.02, 5.79, 18.05], [5.02, 2.9, 18.67], [3.33, 2.76, 19.46], [-4.3, 4.43, 19.46], [0.97, 1.51, 19.46], [2.51, 4.35, 20.42], [2.51, 1.45, 20.87], [-0.85, 7.38, 21.84], [-3.22, 5.73, 21.84], [4.07, 4.27, 21.84], [-2.51, 7.24, 22.72], [-2.51, 4.34, 23.21], [5.88, 4.23, 24.05], [-1.78, 5.83, 24.05], [3.43, 2.97, 24.05], [-5.0, 5.79, 24.6], [5.02, 5.8, 7.71], [1.62, 3.08, 8.07], [-0.66, 1.4, 8.07], [-0.97, 4.21, 8.07], [-0.0, 2.9, 8.9], [-0.0, 8.69, 9.4], [0.84, 4.21, 10.28], [0.72, 1.51, 10.27], [-1.56, 2.97, 10.28], [-2.51, 1.45, 11.24], [-0.0, 2.9, 11.76], [4.2, 4.49, 12.7], [-3.23, 2.81, 12.7], [-0.97, 1.39, 12.7], [-2.51, 4.35, 13.5], [-2.51, 1.45, 14.11], [3.33, 5.65, 14.91], [-1.79, 2.98, 14.91], [5.99, 4.4, 14.91], [0.0, 2.9, 15.86], [7.53, 4.35, 16.31], [-0.82, 1.59, 17.26], [-0.72, 4.26, 17.26], [1.54, 2.84, 17.26], [-2.51, 1.45, 18.05], [0.0, 2.9, 18.67], [-1.69, 2.76, 19.46], [5.74, 4.43, 19.46], [3.48, 5.85, 19.46], [-2.51, 4.35, 20.42], [5.02, 5.79, 20.87], [1.67, 3.03, 21.84], [-0.72, 1.39, 21.84], [-0.95, 4.27, 21.84], [0.0, 2.9, 22.71], [0.0, 0.0, 23.2], [0.84, 4.25, 24.03], [0.75, 1.5, 24.04], [-1.59, 2.95, 24.04], [5.0, 5.79, 24.6], [-1.24, 0.72, 56.2], [-6.26, 5.06, 54.47], [0.01, 2.89, 52.38], [-1.24, 0.71, 50.33], [-6.26, 5.06, 48.58], [0.01, 2.89, 45.53], [2.52, 2.88, 43.79], [-6.26, 5.06, 41.73], [0.02, 2.89, 39.66], [2.52, 2.89, 37.92], [-6.26, 5.06, 34.87], [0.01, 2.88, 33.12], [-1.25, 0.73, 31.06], [1.29, 0.74, 28.99], [0.02, 2.89, 27.22], [-1.24, 5.07, 56.2], [1.27, 5.06, 54.47], [0.01, 7.24, 52.38], [-1.24, 5.06, 50.33], [1.27, 5.06, 48.58], [0.01, 7.23, 45.53], [2.52, 7.23, 43.79], [1.27, 5.06, 41.73], [0.02, 7.23, 39.66], [-5.0, 2.89, 37.92], [1.27, 5.06, 34.87], [0.01, 7.23, 33.12], [-1.21, 5.06, 31.06], [1.24, 5.05, 28.99], [0.01, 7.2, 27.23], [2.52, 2.89, 56.2], [-2.5, 7.24, 54.47], [3.78, 5.06, 52.38], [2.52, 2.89, 50.33], [-2.5, 7.23, 48.58], [3.78, 5.06, 45.53], [6.29, 5.06, 43.79], [-2.49, 7.23, 41.73], [3.78, 5.06, 39.66], [-1.24, 0.71, 37.92], [-2.5, 7.23, 34.87], [3.78, 5.06, 33.12], [2.52, 2.87, 31.06], [-2.49, 7.23, 28.98], [3.83, 5.06, 27.23], [-5.01, 2.89, 56.2], [-2.5, 2.89, 54.47], [-3.75, 5.06, 52.38], [-5.0, 2.89, 50.33], [-2.5, 2.89, 48.58], [-3.75, 5.06, 45.53], [-1.24, 5.06, 43.79], [-2.49, 2.89, 41.73], [-3.75, 5.06, 39.66], [-1.24, 5.06, 37.92], [-2.5, 2.89, 34.87], [-3.75, 5.06, 33.12], [2.53, 7.23, 31.06], [-2.47, 2.86, 28.99], [-3.76, 5.09, 27.23]], "largest_force_eV_per_A": 0.072}, "notes_on_the_results": {"warnings": ["Spin–orbit coupling may close or invert Bi₂Te₃'s gap, so its edges may be out by a few tenths of an eV.", "The comparison with measurements had no search of the whole zone, and took every spin–orbit shift from r²SCAN, so it doesn't test how the edges of Bi₂Te₃ are found here."]}, "run_times": ["structure search with the learned potential PET-MAD and D3 (180 atoms): 328 s on 16 vCPUs (Intel Xeon).", "r²SCAN+rVV10 potentials and edges of a bulk crystal in our DFT code, 2 runs (5 to 20 atoms): 7 to 50 s each on 16 vCPUs (AMD EPYC, Intel Xeon).", "HSE06 band edges of a bulk crystal in our DFT code (20 atoms): 26 s on 60 vCPUs (Intel Xeon).", "HSE06 band edges of a bulk crystal in our DFT code (5 atoms): 10 s on 16 vCPUs (AMD EPYC).", "r²SCAN+rVV10 relaxation of a slab in our DFT code, 3 runs (60 to 180 atoms): 73 to 1,739 s each on 16 vCPUs (AMD EPYC, Intel Xeon).", "r²SCAN+rVV10 single point of a slab in our DFT code (180 atoms): 1,666 s on 60 vCPUs (Intel Xeon).", "r²SCAN+rVV10 single point of a slab in our DFT code, 2 runs (60 to 120 atoms): 65 to 228 s each on 16 vCPUs (AMD EPYC, Intel Xeon).", "HSE06 band edges of NiTiO₃, at listed points and over the zone, in our DFT code (20 atoms): 36 s on 16 vCPUs (AMD EPYC).", "HSE06 band edges of Bi₂Te₃, at listed points and over the zone, in our DFT code (5 atoms): 14 s on 16 vCPUs (AMD EPYC).", "HSE06 band edges of Bi₂Te₃ over the zone, without and with spin–orbit coupling, each started from r²SCAN, in our DFT code (5 atoms): 174 s on 16 vCPUs (Intel Xeon)."]}